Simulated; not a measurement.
{"material": "Pn-3m SiC₂N₄(110) on P2₁/m ZrSe₃(001)", "family": "junctions of semiconductors and insulators", "design": {"substrate": "ZrSe3", "film": "SiC2N4", "fit": 1}, "method": "One abrupt interface between two stoichiometric slabs in vacuum, at 0 K, with the film strained to the substrate. Indices are on the axes of each space group's standard setting. Each crystal was relaxed beforehand in r²SCAN+rVV10 in VASP. The learned potential PET-MAD ranked its faces and endings, and with D3 chose the arrangement, and but for magnetic metals and some other magnets set the film's thinning and inner displacements and each slab's far face, which DFT holds as they are. r²SCAN+rVV10 in our DFT code (PAW, 480 eV, dipole correction) relaxed up to 6 Å on each side of the interface, and the same atoms of each slab alone, for up to three pairs of endings. The values are those of the pair with the highest work of separation less the cost of its two cuts, which is the potential's less what the bare slabs gain in DFT. That pair's bare substrate is then looked up in a table, made once beforehand, of the slabs that this library's calculations relaxed for the same cut of that face. The lowest in the same cell and on the same k-mesh is taken, unless one on another mesh, or in a smaller cell that tiles this one, is clearly lower. Any with more paired anions is passed over. Here that gives none that is over 0.05 J/m² lower than the search's own. The bare film is the search's own, and may not be its lowest. The film is then joined to the relaxed bare substrate again, as it is wherever under 0.5 J/m² of work is left. On that build the new cell ends 0.28 J/m² below the first, so it's reported, and its positions from the learned potential are that placing's. The single points of both bare slabs are then that build's too, as are the bulk runs that line the slabs up. HSE06's edges are from an earlier build, and keep the places that they have there against the middle of r²SCAN+rVV10's gap. Band edges are those of the unstrained bulk crystals in HSE06, plus any spin–orbit shift, lined up by the atoms' potentials in each slab's middle, and followed to the interface along any field there. The spin–orbit shifts of ZrSe₃ are from r²SCAN in VASP.", "check_against_measurements": {"summary": "The valence offsets were compared with published measurements on 103 pairs, whatever face was measured, and the conduction offsets on 40, many of them derived from measured gaps. They were 0.91 and 0.93 eV off (root mean square). Half of the valence offsets were within 0.38 eV, but 19 missed by over 1 eV, and the worst by 3.9 eV. Sorted afterwards, those with a face that is said to be made neutral by a partly filled plane, or with a warning of a field, did no better than predicting no change, and those with a gap of over 6 eV were about 1.2 eV off. The work and the dipole are unchecked. About a fifth of the library was added after this comparison: most of its magnets, ordered alloys and semimetals, every crystal of over 24 atoms, and those with Pr, Nd or a noble gas.", "properties": {"valence offset": {"bar": "missed, with a mean error in a change of 0.92 eV, against a bar of 0.35 and 1.76 for predicting no change", "least_change_taken_as_resolved": "0.95 eV"}, "conduction offset": {"bar": "missed, with a mean error in a change of 0.70 eV, against a bar of 0.35 and 1.42 for predicting no change", "least_change_taken_as_resolved": "0.95 eV"}}}, "warnings": ["Nothing tests how far the two crystals would react in time, or whether this interface could be grown. Other faces, endings or oxygen contents can give very different values."], "caution": "Some of these results are doubtful; see the notes after them.", "substrate": {"formula": "ZrSe3", "space_group": "P2_1/m", "lattice_lengths_A": [5.418, 3.761, 9.544], "face": "(001)", "cells_in_the_ending": 1, "outer_planes_before_relaxing": "Se₂, Zr at 1.7 Å, Se at 2.6 Å", "on_the_relaxed_bare_face": "each element's outermost atom lies at a depth of 0.0 Å for Se and 1.6 Å for Zr", "hse06_gap_eV": 0.94, "r2scan_rvv10_gap_without_spin_orbit_coupling_eV": 0.57, "spin_orbit_coupling_included": true, "bare_ionisation_energy_eV": 5.69, "bare_electron_affinity_eV": 4.75}, "film": {"formula": "SiC2N4", "space_group": "Pn-3m", "lattice_lengths_A": [6.639, 6.639, 6.639], "face": "(110)", "cells_in_the_ending": 1, "outer_planes_before_relaxing": "N, C at 1.0 Å, N at 2.0 Å (the cut goes through a plane of N₂, and leaves it partly filled, with N)", "on_the_relaxed_bare_face": "each element's outermost atom lies at a depth of 0.0 Å for N, 0.0 Å for C and 0.7 Å for Si", "note": "The lattice lengths are the unstrained crystal's, and the bare levels the strained film's.", "hse06_gap_eV": 5.56, "r2scan_rvv10_gap_without_spin_orbit_coupling_eV": 4.79, "spin_orbit_coupling_included": false, "bare_ionisation_energy_eV": null, "bare_electron_affinity_eV": null}, "fit": "1 cell of SiC₂N₄(110) on 3 of ZrSe₃(001), with [001] along [1-10], in 61.1 Å² and 128 atoms; the film is strained by −0.1% and −1.9% in the plane and +1.9% along its normal", "values": {"valence_offset_eV": null, "conduction_offset_eV": null, "work_of_separation_J_per_m2": null, "shortest_distance_across_A": 3.35, "interface_dipole_eV": null, "alignment": null}, "standard_errors": {"valence_offset_eV": null, "conduction_offset_eV": null, "interface_dipole_eV": null}, "definitions": {"valence_offset_eV": "The film's valence edge less the substrate's.", "conduction_offset_eV": "The film's conduction edge less the substrate's.", "work_of_separation_J_per_m2": "The energy to part the interface into two relaxed slabs, with the film still strained.", "shortest_distance_across_A": "The shortest distance between an atom of the substrate and one of the film.", "interface_dipole_eV": "How far joining raises the film's levels against the substrate's, from where a common vacuum level puts them.", "standard_errors": "Rough allowances for tied endings, a field in a slab, charge in r²SCAN's bands or a semimetal's gap on the k-mesh. They aren't statistical, and leave out the method's own error."}, "search": ["ZrSe₃ ends, before relaxing and in one cell of its face, in Se₂, Zr at 1.7 Å, Se at 2.6 Å", "SiC₂N₄ ends, before relaxing and in one cell of its face, in N, C at 1.0 Å, N at 2.0 Å (the cut goes through a plane of N₂, and leaves it partly filled, with N)"], "other_endings": [], "bonding": "shortest distance across 3.35 Å (C–Se, the film's atom first); contacts within 1.17 times their covalent radii and 0.7 Å of both atoms' shortest: none", "structure": {"cell_A": [[3.761, 5.418, 0.0], [-7.522, 5.418, 0.0], [0.0, 0.0, 60.48]], "symbols": "Se Se Zr Se Se Zr Se Se Se Se Zr Se Se Zr Se Se Se Se Zr Se Se Zr Se Se Se Se Zr Se Se Zr Se Se Se Se Zr Se Se Zr Se Se Se Se Zr Se Se Zr Se Se Se Se Zr Se Se Zr Se Se Se Se Zr Se Se Zr Se Se Se Se Zr Se Se Zr Se Se N C N Si Si C C N N N N N N C C N N Si Si C C N N N N N N C C N N Si Si C C N N N N N N C C N N Si Si C C N N N N N C N", "substrate_atoms": 72, "positions_from_the_learned_potential_A": [[-6.58, 5.23, 7.28], [-2.83, 7.57, 7.3], [-0.94, 6.4, 8.92], [-4.7, 3.69, 9.91], [-2.82, 6.4, 10.91], [-2.82, 9.11, 11.89], [-0.94, 7.91, 13.5], [-4.7, 4.84, 13.55], [-2.82, 6.47, 16.73], [-2.82, 8.83, 16.79], [-0.94, 7.63, 18.39], [-4.7, 4.92, 19.37], [-2.82, 7.63, 20.38], [-6.58, 4.92, 21.36], [-4.7, 3.72, 22.96], [-0.94, 6.08, 23.02], [-2.82, 7.71, 26.2], [-2.82, 10.06, 26.25], [-4.7, 3.45, 27.86], [-0.94, 6.16, 28.83], [-2.82, 8.86, 29.84], [-2.82, 6.16, 30.81], [-4.7, 4.97, 32.43], [-0.94, 7.32, 32.45], [0.94, 5.23, 7.28], [0.93, 2.16, 7.3], [-4.7, 6.4, 8.92], [-4.7, 9.11, 9.91], [-6.58, 6.4, 10.91], [0.94, 3.69, 11.89], [-4.7, 7.91, 13.5], [2.82, 4.84, 13.55], [-6.58, 6.47, 16.73], [0.94, 3.41, 16.79], [-4.7, 7.63, 18.39], [2.82, 4.92, 19.37], [0.94, 2.21, 20.38], [0.94, 4.92, 21.36], [-4.7, 9.14, 22.96], [-4.7, 6.08, 23.02], [0.94, 2.29, 26.2], [0.94, 4.64, 26.25], [-4.7, 8.86, 27.86], [-4.7, 6.16, 28.83], [0.94, 3.44, 29.84], [-6.58, 6.16, 30.81], [2.82, 4.97, 32.43], [-4.7, 7.32, 32.46], [-2.82, 5.23, 7.28], [-2.83, 2.16, 7.3], [-0.94, 0.98, 8.92], [-0.94, 3.69, 9.91], [0.94, 6.4, 10.91], [-2.82, 3.69, 11.89], [-0.94, 2.49, 13.5], [-0.94, 4.84, 13.55], [0.94, 6.47, 16.73], [-2.82, 3.41, 16.79], [-0.94, 2.21, 18.39], [-0.94, 4.92, 19.37], [-2.82, 2.21, 20.38], [-2.82, 4.92, 21.36], [-0.94, 3.72, 22.96], [2.82, 6.08, 23.02], [-2.82, 2.29, 26.2], [-2.82, 4.64, 26.25], [-0.94, 3.45, 27.86], [-0.94, 0.74, 28.83], [-2.82, 3.44, 29.84], [0.94, 6.15, 30.81], [-0.94, 4.97, 32.43], [-0.94, 1.9, 32.46], [-4.2, 8.97, 53.2], [-3.86, 9.27, 52.11], [-3.51, 9.56, 50.93], [-6.54, 5.0, 49.79], [-1.19, 4.57, 49.19], [-0.3, 2.17, 49.81], [-3.68, 5.35, 49.67], [-1.08, 3.14, 49.98], [0.38, 1.23, 49.7], [-2.49, 5.53, 49.33], [-4.82, 5.24, 49.94], [0.07, 5.1, 48.24], [-2.94, 9.79, 48.23], [0.01, 6.06, 47.48], [-3.72, 9.23, 47.51], [0.01, 7.0, 46.76], [-4.49, 8.71, 46.75], [-3.22, 2.39, 45.39], [-5.0, 7.88, 45.39], [-4.11, 5.14, 45.38], [-0.34, 2.42, 45.4], [-4.42, 6.29, 45.4], [-3.8, 3.98, 45.38], [0.85, 2.56, 45.38], [-1.54, 2.29, 45.41], [-4.45, 8.69, 44.03], [0.03, 6.99, 44.02], [-4.11, 9.21, 43.0], [-0.35, 6.5, 42.99], [-3.75, 9.71, 41.97], [-0.73, 6.01, 41.97], [-6.98, 5.1, 40.6], [-1.24, 5.17, 40.61], [-0.35, 2.43, 40.6], [-4.1, 5.13, 40.62], [-0.66, 3.58, 40.62], [-0.04, 1.27, 40.59], [-2.91, 5.26, 40.59], [-5.3, 5.0, 40.63], [-0.67, 5.93, 39.22], [-3.78, 9.73, 39.22], [-0.06, 6.6, 38.43], [-3.62, 8.81, 38.46], [0.5, 7.32, 37.65], [-3.48, 7.88, 37.69], [-2.2, 2.19, 36.38], [-4.45, 7.48, 36.35], [-3.28, 4.85, 35.74], [0.43, 2.09, 36.86], [-3.7, 6.01, 35.71], [-2.86, 3.7, 35.7], [-6.01, 6.97, 36.85], [-0.65, 2.64, 36.93], [1.87, 6.0, 35.65], [2.3, 4.84, 35.67], [-4.79, 9.1, 35.63]], "relaxed_positions_A": [[-6.58, 5.23, 7.28], [-2.83, 7.57, 7.3], [-0.94, 6.4, 8.92], [-4.7, 3.69, 9.91], [-2.82, 6.4, 10.91], [-2.82, 9.11, 11.89], [-0.94, 7.91, 13.5], [-4.7, 4.84, 13.55], [-2.82, 6.47, 16.73], [-2.82, 8.83, 16.79], [-0.94, 7.63, 18.39], [-4.7, 4.92, 19.37], [-2.82, 7.63, 20.38], [-6.58, 4.92, 21.36], [-4.7, 3.72, 22.96], [-0.94, 6.08, 23.02], [-2.82, 7.71, 26.2], [-2.82, 10.06, 26.25], [-4.7, 3.45, 27.86], [-0.94, 6.16, 28.84], [-2.82, 8.87, 29.85], [-2.82, 6.16, 30.83], [-4.71, 4.97, 32.42], [-0.94, 7.32, 32.49], [0.94, 5.23, 7.28], [0.93, 2.16, 7.3], [-4.7, 6.4, 8.92], [-4.7, 9.11, 9.91], [-6.58, 6.4, 10.91], [0.94, 3.69, 11.89], [-4.7, 7.91, 13.5], [2.82, 4.84, 13.55], [-6.58, 6.47, 16.73], [0.94, 3.41, 16.79], [-4.7, 7.63, 18.39], [2.82, 4.92, 19.37], [0.94, 2.21, 20.38], [0.94, 4.92, 21.36], [-4.7, 9.14, 22.96], [-4.7, 6.08, 23.02], [0.94, 2.29, 26.2], [0.94, 4.64, 26.25], [-4.7, 8.86, 27.86], [-4.69, 6.16, 28.83], [0.94, 3.45, 29.85], [-6.58, 6.17, 30.8], [2.83, 4.97, 32.38], [-4.7, 7.32, 32.48], [-2.82, 5.23, 7.28], [-2.83, 2.16, 7.3], [-0.94, 0.98, 8.92], [-0.94, 3.69, 9.91], [0.94, 6.4, 10.91], [-2.82, 3.69, 11.89], [-0.94, 2.49, 13.5], [-0.94, 4.84, 13.55], [0.94, 6.47, 16.73], [-2.82, 3.41, 16.79], [-0.94, 2.21, 18.39], [-0.94, 4.92, 19.37], [-2.82, 2.21, 20.38], [-2.82, 4.92, 21.36], [-0.94, 3.72, 22.96], [2.82, 6.08, 23.02], [-2.82, 2.29, 26.2], [-2.82, 4.64, 26.25], [-0.94, 3.45, 27.86], [-0.94, 0.75, 28.83], [-2.82, 3.45, 29.85], [0.94, 6.17, 30.82], [-0.93, 4.97, 32.44], [-0.94, 1.9, 32.48], [-4.16, 8.96, 53.18], [-3.82, 9.26, 52.09], [-3.47, 9.54, 50.91], [-6.5, 4.99, 49.77], [-1.15, 4.55, 49.17], [-0.26, 2.16, 49.78], [-3.64, 5.34, 49.65], [-1.04, 3.13, 49.96], [0.42, 1.22, 49.67], [-2.46, 5.52, 49.3], [-4.78, 5.23, 49.91], [0.11, 5.08, 48.22], [-2.9, 9.78, 48.21], [0.05, 6.05, 47.46], [-3.68, 9.22, 47.48], [0.04, 6.99, 46.73], [-4.46, 8.7, 46.73], [-3.18, 2.38, 45.36], [-4.96, 7.87, 45.37], [-4.08, 5.13, 45.36], [-0.3, 2.41, 45.38], [-4.39, 6.28, 45.38], [-3.76, 3.97, 45.35], [0.88, 2.54, 45.35], [-1.5, 2.28, 45.39], [-4.42, 8.68, 44.01], [0.06, 6.98, 44.0], [-4.07, 9.2, 42.98], [-0.32, 6.49, 42.97], [-3.72, 9.7, 41.94], [-0.69, 5.99, 41.94], [-6.94, 5.09, 40.58], [-1.2, 5.16, 40.58], [-0.32, 2.42, 40.57], [-4.07, 5.12, 40.59], [-0.62, 3.57, 40.59], [0.0, 1.26, 40.57], [-2.88, 5.25, 40.57], [-5.26, 4.99, 40.6], [-0.62, 5.92, 39.21], [-3.77, 9.72, 39.21], [-0.04, 6.61, 38.42], [-3.63, 8.78, 38.46], [0.5, 7.35, 37.64], [-3.52, 7.85, 37.7], [-2.21, 2.19, 36.34], [-4.46, 7.47, 36.33], [-3.28, 4.85, 35.71], [0.42, 2.08, 36.82], [-3.68, 6.01, 35.71], [-2.87, 3.69, 35.67], [-6.02, 6.94, 36.79], [-0.65, 2.63, 36.89], [1.83, 5.98, 35.66], [2.28, 4.83, 35.69], [-4.8, 9.1, 35.66]], "largest_force_eV_per_A": 0.066}, "notes_on_the_results": {"warnings": ["The slab of SiC₂N₄ carries a field. The values are less sure for that.", "Alone, the slab of SiC₂N₄ has states deep in its gap, as a face that isn't fully reconstructed does. Its bare levels, the dipole and the work may therefore be far from a real surface's, and so may the line-up where the crystals hardly bond.", "The joined cell has rearranged, moving an atom of N in SiC₂N₄ by 4.1 Å, and another search could end elsewhere.", "Alone, the slab of SiC₂N₄ has rearranged, moving an atom of N by 4.2 Å, much as in the joined cell. Its bare levels are that slab's, and the work is measured against it.", "In the joined cell, through much of the slab of SiC₂N₄, some distances between neighbours have changed by about 0.4 Å beyond any strain, so it may no longer have the structure that is named.", "The comparison with measurements had each search's own bare slabs and joined cell, so it doesn't test a work that is found this way."], "why_null": "Values of bare_ionisation_energy_eV, bare_electron_affinity_eV, valence_offset_eV, conduction_offset_eV, work_of_separation_J_per_m2, interface_dipole_eV and alignment that aren't known to be sound are left out."}, "run_times": ["structure search with the learned potential PET-MAD and D3 (128 atoms): 608 s on 16 vCPUs (AMD EPYC).", "r²SCAN+rVV10 potentials and edges of a bulk crystal in our DFT code, 2 runs (8 to 14 atoms): 5 to 10 s each on 16 vCPUs (AMD EPYC).", "HSE06 band edges of a bulk crystal in our DFT code, 2 runs (8 to 14 atoms): 7 to 9 s each on 16 vCPUs (AMD EPYC).", "r²SCAN+rVV10 relaxation of a slab in our DFT code, 3 runs (56 to 128 atoms): 128 to 491 s each on 16 vCPUs (AMD EPYC, Intel Xeon).", "r²SCAN+rVV10 single point of a slab in our DFT code, 3 runs (56 to 128 atoms): 25 to 116 s each on 16 vCPUs (AMD EPYC, Intel Xeon).", "r²SCAN+rVV10 single point of a slab in our DFT code, 2 runs (128 atoms): 89 to 176 s each on 16 vCPUs (AMD EPYC, Intel Xeon).", "r²SCAN+rVV10 single point of a slab in our DFT code, 2 runs (56 to 72 atoms): 76 to 83 s each on 8 vCPUs (AMD EPYC, Intel Xeon).", "potentials and band edges of a bulk crystal in our DFT code, in r²SCAN+rVV10, 2 runs (8 to 14 atoms): 5 s each on 16 vCPUs (AMD EPYC).", "search of a film's placings with the learned potential PET-MAD and D3 (128 atoms): 105 s on 16 vCPUs (AMD EPYC).", "r²SCAN+rVV10 relaxation of a slab in our DFT code (128 atoms): 268 s on 16 vCPUs (AMD EPYC).", "HSE06 band edges of ZrSe₃, at listed points and over the zone, in our DFT code (8 atoms): 13 s on 16 vCPUs (AMD EPYC).", "HSE06 band edges of SiC₂N₄, at listed points and over the zone, in our DFT code (14 atoms): 13 s on 16 vCPUs (AMD EPYC)."]}